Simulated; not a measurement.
{"material": "P3₂21 SiO₂(01-11) on Pnma Ca₂SiO₄(100)", "family": "junctions of semiconductors and insulators", "design": {"substrate": "Ca2SiO4", "film": "SiO2", "fit": 1}, "method": "One abrupt interface between two stoichiometric slabs in vacuum, at 0 K, with the film strained to the substrate. Indices are on the axes of each space group's standard setting. Each crystal was relaxed beforehand in r²SCAN+rVV10 in VASP. The learned potential PET-MAD ranked its faces and endings, and with D3 chose the arrangement, and but for magnetic metals and some other magnets set the film's thinning and inner displacements and each slab's far face, which DFT holds as they are. r²SCAN+rVV10 in our DFT code (PAW, 480 eV, dipole correction) relaxed up to 6 Å on each side of the interface, and the same atoms of each slab alone, for up to three pairs of endings. The values are those of the pair with the highest work of separation less the cost of its two cuts, which is the potential's less what the bare slabs gain in DFT. That pair's bare film is then compared, by its shape, with a table, made once beforehand, of the substrates that this library's calculations relaxed for the same cut of its face. Here the most like of them lies clearly above the lowest in a cell that tiles this one, of those with no more paired anions. So the film is also started from that lowest slab, strained to fit, and relaxed and run in the same way as the search's. It ends 1.05 J/m² lower, so the work of separation, the film's bare levels and the dipole are that film's. The field that carries the film's band edges to the interface in the joined cell is still fitted with the search's own film. Band edges are those of the unstrained bulk crystals in HSE06, plus any spin–orbit shift, lined up by the atoms' potentials in each slab's middle, and followed to the interface along any field there.", "check_against_measurements": {"summary": "The valence offsets were compared with published measurements on 103 pairs, whatever face was measured, and the conduction offsets on 40, many of them derived from measured gaps. They were 0.91 and 0.93 eV off (root mean square). Half of the valence offsets were within 0.38 eV, but 19 missed by over 1 eV, and the worst by 3.9 eV. Sorted afterwards, those with a face that is said to be made neutral by a partly filled plane, or with a warning of a field, did no better than predicting no change, and those with a gap of over 6 eV were about 1.2 eV off. The work and the dipole are unchecked. About a fifth of the library was added after this comparison: most of its magnets, ordered alloys and semimetals, every crystal of over 24 atoms, and those with Pr, Nd or a noble gas.", "properties": {"valence offset": {"bar": "missed, with a mean error in a change of 0.92 eV, against a bar of 0.35 and 1.76 for predicting no change", "least_change_taken_as_resolved": "0.95 eV"}, "conduction offset": {"bar": "missed, with a mean error in a change of 0.70 eV, against a bar of 0.35 and 1.42 for predicting no change", "least_change_taken_as_resolved": "0.95 eV"}}}, "warnings": ["Only those faces of Ca₂SiO₄ that have small cells were tried, so it may have one of lower energy.", "Nothing tests how far the two crystals would react in time, or whether this interface could be grown. Other faces, endings or oxygen contents can give very different values."], "caution": "Some of these results are doubtful; see the notes after them.", "substrate": {"formula": "Ca2SiO4", "space_group": "Pnma", "lattice_lengths_A": [11.174, 6.745, 5.072], "face": "(100)", "cells_in_the_ending": 1, "outer_planes_before_relaxing": "Ca, O₂ at 0.6 Å, SiO at 1.4 Å, O at 2.0 Å", "on_the_relaxed_bare_face": "each element's outermost atom lies at a depth of 0.0 Å for Ca, 0.3 Å for O and 1.0 Å for Si", "hse06_gap_eV": 5.93, "r2scan_rvv10_gap_without_spin_orbit_coupling_eV": 4.7, "spin_orbit_coupling_included": false, "bare_ionisation_energy_eV": 5.47, "bare_electron_affinity_eV": -0.46}, "film": {"formula": "SiO2", "space_group": "P3_221", "lattice_lengths_A": [4.874, 4.874, 5.383], "face": "(01-11)", "cells_in_the_ending": 1, "outer_planes_before_relaxing": "O, SiO at 0.9 Å, SiO₂ at 1.3 Å, SiO at 1.7 Å", "on_the_relaxed_bare_face": "each element's outermost atom lies at a depth of 0.0 Å for O and 1.0 Å for Si", "note": "The lattice lengths are the unstrained crystal's, and the bare levels the strained film's.", "hse06_gap_eV": 7.86, "r2scan_rvv10_gap_without_spin_orbit_coupling_eV": 6.59, "spin_orbit_coupling_included": false, "bare_ionisation_energy_eV": 9.21, "bare_electron_affinity_eV": 1.34}, "fit": "2 cells of SiO₂(01-11) on 2 of Ca₂SiO₄(100), with [2-1-10] along [001], in 68.4 Å² and 220 atoms; the film is strained by +4.1% and −1.4% in the plane and −0.8% along its normal", "values": {"valence_offset_eV": -1.66, "conduction_offset_eV": 0.27, "work_of_separation_J_per_m2": 1.22, "shortest_distance_across_A": 1.64, "interface_dipole_eV": 2.07, "alignment": "straddling (type I), with the lower conduction edge in Ca₂SiO₄ and the higher valence edge in Ca₂SiO₄"}, "standard_errors": {}, "definitions": {"valence_offset_eV": "The film's valence edge less the substrate's.", "conduction_offset_eV": "The film's conduction edge less the substrate's.", "work_of_separation_J_per_m2": "The energy to part the interface into two relaxed slabs, with the film still strained.", "shortest_distance_across_A": "The shortest distance between an atom of the substrate and one of the film.", "interface_dipole_eV": "How far joining raises the film's levels against the substrate's, from where a common vacuum level puts them."}, "search": ["the learned potential PET-MAD, with D3's dispersion, relaxed 32 placings, and has a work of separation of 2.22 J/m² for this one, against its own bare slabs", "Ca₂SiO₄ ends, before relaxing and in one cell of its face, in Ca, O₂ at 0.6 Å, SiO at 1.4 Å, O at 2.0 Å", "SiO₂ ends, before relaxing and in one cell of its face, in O, SiO at 0.9 Å, SiO₂ at 1.3 Å, SiO at 1.7 Å", "SiO₂ is chiral, and the search may have laid it in either hand"], "other_endings": [], "bonding": "shortest distance across 1.64 Å (Si–O, the film's atom first); contacts within 1.17 times their covalent radii and 0.7 Å of both atoms' shortest: Si–O 2.9 per nm² at 1.64–1.65 Å, O–Ca 8.8 per nm² at 2.19–2.56 Å, Si–Ca 1.5 per nm² at 2.82 Å", "structure": {"cell_A": [[5.072, 0.0, 0.0], [0.0, 13.49, 0.0], [0.0, 0.0, 56.0]], "symbols": "Ca O O Si O O Ca Ca O O Si O O Ca Ca O O Si O O Ca Ca O O Si O O Ca Ca O O Si O O Ca Ca O O Si O O Ca Ca O O Si O O Ca Ca O O Si O O Ca Ca O O Si O O Ca Ca O O Si O O Ca Ca O O Si O O Ca Ca O O Si O O Ca Ca O O Si O O Ca Ca O O Si O O Ca Ca O O Si O O Ca Ca O O Si O O Ca O Si O O Si O O Si O O Si O O Si O O Si O O Si O O Si O O Si O O Si O O Si O O Si O O Si O O Si O O Si O O Si O O Si O O Si O O Si O O Si O O Si O O Si O O Si O O Si O O Si O O Si O O Si O O Si O O Si O O Si O O Si O O Si O O Si O O Si O O Si O O Si O", "substrate_atoms": 112, "positions_from_the_learned_potential_A": [[2.29, 5.06, 7.54], [1.53, 0.31, 7.89], [1.53, 3.06, 7.89], [2.11, 1.69, 8.59], [3.71, 1.69, 8.79], [3.59, 5.06, 9.23], [5.02, 3.32, 9.66], [5.02, 0.05, 9.66], [1.41, 1.69, 10.11], [1.28, 5.06, 10.62], [2.89, 5.06, 10.75], [3.54, 6.36, 11.49], [3.54, 3.75, 11.48], [2.57, 1.69, 12.05], [0.05, 5.06, 12.75], [1.03, 0.37, 13.38], [1.03, 3.0, 13.38], [0.37, 1.69, 14.12], [3.81, 1.69, 14.16], [4.05, 5.06, 14.76], [2.54, 3.37, 15.2], [2.54, 0.0, 15.2], [1.03, 1.69, 15.64], [1.26, 5.06, 16.24], [4.71, 5.06, 16.28], [4.04, 6.37, 17.02], [4.04, 3.74, 17.02], [5.02, 1.69, 17.65], [2.48, 5.06, 18.34], [1.51, 0.37, 18.97], [1.51, 3.0, 18.97], [2.17, 1.69, 19.71], [3.8, 1.69, 19.75], [3.56, 5.06, 20.35], [0.0, 3.37, 20.79], [0.0, 0.0, 20.79], [1.51, 1.69, 21.23], [1.28, 5.06, 21.83], [2.9, 5.06, 21.87], [3.56, 6.37, 22.61], [3.56, 3.74, 22.61], [2.59, 1.69, 23.24], [0.09, 4.93, 23.94], [1.02, 0.31, 24.52], [0.99, 2.91, 24.62], [0.37, 1.59, 25.34], [3.81, 1.57, 25.41], [4.52, 5.5, 26.2], [2.78, 2.98, 26.98], [2.43, 13.29, 26.3], [1.0, 1.42, 26.86], [1.85, 4.89, 27.06], [0.29, 4.9, 27.44], [0.29, 5.88, 28.84], [4.76, 3.52, 27.92], [0.07, 1.63, 28.92], [2.29, 11.81, 7.54], [1.53, 7.06, 7.89], [1.53, 9.81, 7.89], [2.11, 8.43, 8.59], [3.71, 8.43, 8.79], [3.59, 11.8, 9.23], [5.02, 10.06, 9.66], [5.02, 6.8, 9.66], [1.41, 8.43, 10.11], [1.28, 11.8, 10.62], [2.89, 11.8, 10.75], [3.54, 13.11, 11.49], [3.54, 10.5, 11.48], [2.57, 8.43, 12.05], [0.05, 11.8, 12.75], [1.03, 7.12, 13.38], [1.03, 9.75, 13.38], [0.37, 8.43, 14.12], [3.81, 8.43, 14.16], [4.05, 11.8, 14.76], [2.54, 10.12, 15.2], [2.54, 6.75, 15.2], [1.03, 8.43, 15.64], [1.26, 11.8, 16.24], [4.71, 11.8, 16.28], [4.04, 13.12, 17.02], [4.04, 10.49, 17.02], [5.02, 8.43, 17.65], [2.48, 11.8, 18.34], [1.51, 7.12, 18.97], [1.51, 9.75, 18.97], [2.17, 8.43, 19.71], [3.8, 8.43, 19.75], [3.56, 11.8, 20.35], [0.0, 10.12, 20.79], [0.0, 6.75, 20.79], [1.51, 8.43, 21.23], [1.28, 11.8, 21.83], [2.9, 11.8, 21.87], [3.56, 13.12, 22.61], [3.56, 10.49, 22.61], [2.59, 8.43, 23.24], [0.03, 11.76, 23.95], [0.98, 7.06, 24.18], [0.99, 9.67, 24.47], [0.36, 8.28, 25.08], [3.82, 8.32, 25.21], [3.9, 11.72, 25.91], [2.39, 9.95, 26.39], [2.58, 6.48, 25.79], [1.13, 8.08, 26.53], [1.14, 11.67, 27.17], [4.65, 11.41, 27.34], [3.94, 12.49, 28.47], [4.1, 9.99, 27.79], [4.99, 8.12, 28.34], [3.3, 9.37, 48.46], [3.69, 0.71, 46.47], [1.55, 11.35, 47.66], [4.75, 13.24, 47.17], [2.49, 10.02, 47.34], [2.2, 0.25, 46.64], [1.39, 9.0, 46.55], [1.09, 12.56, 46.77], [3.37, 10.54, 46.0], [0.83, 12.11, 45.21], [3.49, 10.14, 44.47], [4.03, 0.46, 44.57], [4.6, 8.96, 44.24], [4.96, 12.58, 44.04], [2.11, 9.65, 43.79], [3.9, 11.46, 43.61], [0.95, 8.57, 43.63], [0.82, 12.92, 42.79], [0.82, 8.26, 42.06], [0.9, 12.65, 41.19], [3.99, 9.77, 41.07], [1.96, 11.46, 40.92], [4.94, 8.5, 40.77], [4.5, 12.3, 40.62], [1.45, 0.49, 40.48], [3.44, 11.11, 40.35], [0.82, 8.74, 39.49], [3.35, 10.83, 38.76], [0.9, 8.47, 37.9], [1.45, 12.34, 37.78], [4.5, 0.53, 37.63], [2.41, 11.07, 37.48], [4.5, 8.12, 37.33], [1.45, 9.81, 37.18], [0.9, 0.18, 37.06], [3.35, 11.31, 36.2], [0.82, 13.4, 35.47], [3.4, 10.98, 34.63], [1.35, 8.09, 34.5], [4.44, 9.76, 34.43], [5.04, 13.47, 34.09], [1.92, 10.62, 34.13], [3.97, 12.28, 33.88], [0.84, 9.46, 33.82], [1.1, 13.26, 32.95], [0.73, 9.36, 32.23], [1.13, 0.03, 31.38], [4.18, 10.85, 30.73], [2.23, 12.66, 30.58], [0.09, 9.53, 30.76], [4.75, 13.36, 30.69], [4.1, 8.25, 30.57], [3.73, 12.24, 30.09], [1.14, 9.42, 29.61], [0.76, 2.62, 48.46], [1.16, 7.45, 46.47], [4.08, 4.6, 47.66], [2.21, 6.49, 47.17], [5.02, 3.28, 47.34], [4.73, 7.0, 46.64], [3.93, 2.26, 46.55], [3.62, 5.82, 46.77], [0.83, 3.8, 46.0], [3.36, 5.36, 45.21], [0.95, 3.39, 44.47], [1.49, 7.2, 44.57], [2.07, 2.22, 44.24], [2.42, 5.83, 44.04], [4.64, 2.9, 43.79], [1.36, 4.71, 43.61], [3.49, 1.83, 43.63], [3.35, 6.18, 42.79], [3.35, 1.52, 42.06], [3.44, 5.9, 41.19], [1.45, 3.03, 41.07], [4.5, 4.71, 40.92], [2.41, 1.76, 40.77], [1.96, 5.55, 40.62], [3.98, 7.24, 40.48], [0.9, 4.36, 40.35], [3.35, 2.0, 39.49], [0.82, 4.09, 38.76], [3.44, 1.73, 37.9], [3.99, 5.6, 37.78], [1.96, 7.28, 37.63], [4.94, 4.33, 37.48], [1.96, 1.38, 37.33], [3.98, 3.06, 37.18], [3.44, 6.93, 37.06], [0.82, 4.57, 36.2], [3.35, 6.65, 35.47], [1.06, 4.23, 34.62], [4.18, 1.34, 33.93], [2.17, 3.06, 34.31], [2.4, 6.9, 34.19], [4.7, 3.87, 33.97], [1.59, 5.55, 33.86], [3.59, 2.79, 33.54], [3.3, 7.29, 32.91], [3.39, 2.92, 31.92], [3.56, 6.95, 31.36], [1.42, 4.02, 30.43], [4.73, 5.82, 31.31], [2.38, 2.72, 30.67], [2.19, 6.48, 30.63], [1.26, 1.63, 31.15], [0.91, 5.54, 30.32], [2.91, 2.15, 29.28]], "relaxed_positions_A": [[2.29, 5.06, 7.54], [1.53, 0.31, 7.89], [1.53, 3.06, 7.89], [2.11, 1.69, 8.59], [3.71, 1.69, 8.79], [3.59, 5.06, 9.23], [5.02, 3.32, 9.66], [5.02, 0.05, 9.66], [1.41, 1.69, 10.11], [1.28, 5.06, 10.62], [2.89, 5.06, 10.75], [3.54, 6.36, 11.49], [3.54, 3.75, 11.48], [2.57, 1.69, 12.05], [0.05, 5.06, 12.75], [1.03, 0.37, 13.38], [1.03, 3.0, 13.38], [0.37, 1.69, 14.12], [3.81, 1.69, 14.16], [4.05, 5.06, 14.76], [2.54, 3.37, 15.2], [2.54, 0.0, 15.2], [1.03, 1.69, 15.64], [1.26, 5.06, 16.24], [4.71, 5.06, 16.28], [4.04, 6.37, 17.02], [4.04, 3.74, 17.02], [5.02, 1.69, 17.65], [2.48, 5.06, 18.34], [1.51, 0.37, 18.97], [1.51, 3.0, 18.97], [2.17, 1.69, 19.71], [3.8, 1.69, 19.75], [3.56, 5.06, 20.35], [0.0, 3.37, 20.79], [0.0, 0.0, 20.79], [1.51, 1.69, 21.23], [1.28, 5.06, 21.83], [2.9, 5.06, 21.87], [3.56, 6.37, 22.61], [3.56, 3.74, 22.61], [2.59, 1.69, 23.24], [0.08, 4.94, 23.93], [1.03, 0.33, 24.52], [1.01, 2.94, 24.66], [0.38, 1.6, 25.35], [3.82, 1.58, 25.43], [4.53, 5.52, 26.22], [2.78, 3.0, 26.97], [2.44, 13.3, 26.29], [1.02, 1.41, 26.87], [1.86, 4.93, 27.13], [0.29, 4.91, 27.46], [0.26, 5.89, 28.87], [4.78, 3.51, 27.92], [0.06, 1.61, 28.9], [2.29, 11.81, 7.54], [1.53, 7.06, 7.89], [1.53, 9.81, 7.89], [2.11, 8.43, 8.59], [3.71, 8.43, 8.79], [3.59, 11.8, 9.23], [5.02, 10.06, 9.66], [5.02, 6.8, 9.66], [1.41, 8.43, 10.11], [1.28, 11.8, 10.62], [2.89, 11.8, 10.75], [3.54, 13.11, 11.49], [3.54, 10.5, 11.48], [2.57, 8.43, 12.05], [0.05, 11.8, 12.75], [1.03, 7.12, 13.38], [1.03, 9.75, 13.38], [0.37, 8.43, 14.12], [3.81, 8.43, 14.16], [4.05, 11.8, 14.76], [2.54, 10.12, 15.2], [2.54, 6.75, 15.2], [1.03, 8.43, 15.64], [1.26, 11.8, 16.24], [4.71, 11.8, 16.28], [4.04, 13.12, 17.02], [4.04, 10.49, 17.02], [5.02, 8.43, 17.65], [2.48, 11.8, 18.34], [1.51, 7.12, 18.97], [1.51, 9.75, 18.97], [2.17, 8.43, 19.71], [3.8, 8.43, 19.75], [3.56, 11.8, 20.35], [0.0, 10.12, 20.79], [0.0, 6.75, 20.79], [1.51, 8.43, 21.23], [1.28, 11.8, 21.83], [2.9, 11.8, 21.87], [3.56, 13.12, 22.61], [3.56, 10.49, 22.61], [2.59, 8.43, 23.24], [0.03, 11.77, 23.93], [0.98, 7.07, 24.2], [0.99, 9.68, 24.49], [0.36, 8.29, 25.1], [3.82, 8.32, 25.24], [3.93, 11.73, 25.92], [2.41, 9.96, 26.38], [2.58, 6.48, 25.79], [1.14, 8.08, 26.54], [1.16, 11.68, 27.2], [4.67, 11.43, 27.34], [3.96, 12.52, 28.48], [4.1, 10.02, 27.81], [4.96, 8.11, 28.31], [3.29, 9.37, 48.47], [3.68, 0.71, 46.47], [1.54, 11.35, 47.66], [4.74, 13.24, 47.18], [2.48, 10.02, 47.34], [2.19, 0.25, 46.64], [1.38, 9.0, 46.55], [1.08, 12.56, 46.77], [3.36, 10.54, 46.0], [0.82, 12.11, 45.22], [3.48, 10.14, 44.47], [4.02, 0.46, 44.57], [4.59, 8.97, 44.24], [4.95, 12.58, 44.04], [2.1, 9.65, 43.79], [3.89, 11.46, 43.61], [0.94, 8.57, 43.63], [0.81, 12.92, 42.79], [0.81, 8.26, 42.06], [0.89, 12.65, 41.2], [3.98, 9.78, 41.08], [1.95, 11.46, 40.92], [4.93, 8.51, 40.78], [4.49, 12.3, 40.63], [1.44, 0.49, 40.48], [3.43, 11.11, 40.35], [0.81, 8.74, 39.49], [3.34, 10.83, 38.76], [0.89, 8.47, 37.9], [1.44, 12.34, 37.78], [4.49, 0.54, 37.63], [2.4, 11.07, 37.48], [4.49, 8.12, 37.33], [1.44, 9.81, 37.18], [0.89, 0.18, 37.06], [3.34, 11.31, 36.2], [0.81, 13.4, 35.47], [3.4, 10.97, 34.63], [1.33, 8.08, 34.5], [4.45, 9.76, 34.44], [5.04, 13.47, 34.09], [1.92, 10.61, 34.12], [3.97, 12.28, 33.89], [0.83, 9.45, 33.82], [1.1, 13.25, 32.95], [0.7, 9.34, 32.23], [1.13, 0.03, 31.38], [4.18, 10.84, 30.72], [2.22, 12.65, 30.57], [0.08, 9.52, 30.75], [4.73, 13.36, 30.72], [4.07, 8.25, 30.57], [3.72, 12.23, 30.09], [1.13, 9.37, 29.61], [0.75, 2.62, 48.47], [1.15, 7.45, 46.47], [4.07, 4.6, 47.66], [2.2, 6.49, 47.18], [5.01, 3.28, 47.34], [4.72, 7.0, 46.64], [3.92, 2.26, 46.55], [3.61, 5.82, 46.77], [0.82, 3.8, 46.0], [3.35, 5.36, 45.22], [0.94, 3.39, 44.47], [1.48, 7.2, 44.57], [2.06, 2.22, 44.24], [2.41, 5.84, 44.04], [4.63, 2.9, 43.79], [1.35, 4.71, 43.61], [3.48, 1.83, 43.63], [3.34, 6.18, 42.79], [3.34, 1.52, 42.06], [3.43, 5.9, 41.2], [1.44, 3.03, 41.08], [4.49, 4.71, 40.92], [2.4, 1.76, 40.78], [1.95, 5.56, 40.63], [3.97, 7.24, 40.48], [0.89, 4.36, 40.35], [3.34, 2.0, 39.49], [0.81, 4.09, 38.76], [3.43, 1.73, 37.9], [3.98, 5.6, 37.78], [1.95, 7.28, 37.63], [4.93, 4.33, 37.48], [1.95, 1.38, 37.33], [3.97, 3.06, 37.18], [3.43, 6.93, 37.06], [0.81, 4.57, 36.2], [3.34, 6.66, 35.47], [1.06, 4.23, 34.62], [4.18, 1.34, 33.93], [2.17, 3.06, 34.34], [2.39, 6.9, 34.19], [4.7, 3.86, 33.98], [1.6, 5.54, 33.86], [3.58, 2.79, 33.54], [3.28, 7.31, 32.92], [3.38, 2.93, 31.93], [3.54, 6.95, 31.37], [1.39, 4.01, 30.45], [4.71, 5.82, 31.34], [2.36, 2.73, 30.68], [2.17, 6.46, 30.65], [1.26, 1.62, 31.15], [0.89, 5.53, 30.34], [2.92, 2.17, 29.29]], "largest_force_eV_per_A": 0.026}, "notes_on_the_results": {"warnings": ["The slab of Ca₂SiO₄ carries a field, by which its levels are put 0.17 eV lower at the interface than in its middle. The values are less sure for that.", "Alone, the slab of SiO₂ has states deep in its gap, as a face that isn't fully reconstructed does. Its bare levels, the dipole and the work may therefore be far from a real surface's, and so may the line-up where the crystals hardly bond.", "The joined cell has rearranged, moving an atom of O in Ca₂SiO₄ by 1.5 Å, and another search could end elsewhere.", "Alone, the slab of SiO₂ has rearranged, moving an atom of O by 1.9 Å. Its bare levels are that slab's, and the work is measured against it.", "The joined cell is the search's own, and wasn't started again from the lower bare film, so it may not be the lowest. A lower one would have a higher work, and could have another line-up and dipole.", "The comparison with measurements had each search's own bare slabs and joined cell, so it doesn't test a work that is found this way."]}, "run_times": ["structure search with the learned potential PET-MAD and D3 (220 atoms): 910 s on 16 vCPUs (AMD EPYC).", "r²SCAN+rVV10 potentials and edges of a bulk crystal in our DFT code, 2 runs (9 to 28 atoms): 8 to 15 s each on 16 vCPUs (AMD EPYC).", "HSE06 band edges of a bulk crystal in our DFT code (28 atoms): 21 s on 60 vCPUs (AMD EPYC).", "HSE06 band edges of a bulk crystal in our DFT code (9 atoms): 16 s on 16 vCPUs (AMD EPYC).", "r²SCAN+rVV10 relaxation of a slab in our DFT code, 3 runs (108 to 220 atoms): 346 to 714 s each on 16 vCPUs (Intel Xeon).", "r²SCAN+rVV10 single point of a slab in our DFT code, 3 runs (108 to 220 atoms): 34 to 267 s each on 16 vCPUs (AMD EPYC, Intel Xeon).", "r²SCAN+rVV10 relaxation of the film that starts from the table's slab in our DFT code (108 atoms): 122 s on 16 vCPUs (Intel Xeon).", "r²SCAN+rVV10 single point of the film that starts from the table's slab in our DFT code (108 atoms): 40 s on 16 vCPUs (Intel Xeon).", "HSE06 band edges of Ca₂SiO₄, at listed points and over the zone, in our DFT code (28 atoms): 24 s on 16 vCPUs (Intel Xeon).", "HSE06 band edges of SiO₂, at listed points and over the zone, in our DFT code (9 atoms): 8 s on 16 vCPUs (AMD EPYC)."]}